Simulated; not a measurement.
{"series": "Thermal ALD from Ru(tmm)(CO)3 and Al(N(CH3)2)3 and then H2", "what_changes": "the film or its face", "about": "These values are gathered from the members' own records, and the series may have further members that aren't given here. A pair of members is compared in the methods that have both. The methods disagree on it if two put it in opposite orders, each by more than any stated margin, and it's otherwise too close to tell if one is within that margin. Signs are counted likewise. A percentage is null where the mean size is within the margin. Agreement between methods doesn't show that they're right.", "quantities": [{"quantity": "the lowest temperature at which one dose of the precursor by itself leaves a C atom a nm² in broken ligands, in K", "methods_and_checks": ["Our own mean-field simulations of thermal ALD on one face of the film, every 25 °C from 50 to 650 °C, with rate constants from plane-wave DFT: rev-vdW-DF2's structures and vibrations, and each functional's single points. Doses are 10 Pa of the precursor for 2 s and 100 Pa of each co-reactant for 10 s. optB88-vdW is close kin to rev-vdW-DF2, and RPBE has no dispersion, which can give a molecule a false barrier to landing. The model has only the film's own surface and buries free carbon only where a quantity says so, so it can miss the decomposition that ends a real window. It assumes that by-products never return, so that an uphill cycle can run, that a dose of Si or B limits itself, and that just one layer of a compound film can react in a cycle, and mixes freely. It also assumes that H and a co-reactant's own species don't crowd the precursor's, though in DFT's layers they do. Many windows rest on that, so a note gives rev-vdW-DF2's value with shared crowding where it differs. Each cycle has its own list of steps, whose choice can change a carbon-bearing precursor's growth hundreds of times, and decide whether there is any. A full layer can jam, since a step's products need their whole size in it, which can give a false lack of growth. Growth can be very sensitive to those sizes: making one residue 7% smaller cut one cycle's a hundredfold, and giving fragments that differ only in H their own sizes, in place of one, moved some onsets by over 200 K, in several functionals alike. Growth counts as the film's where it's near its composition, the precursor doesn't go on depositing with its residues, and no one foreign solid stays favoured, with over one atom a nm² of its foreign elements on the face, through all the doses (in unlimited growth, the precursor's) of the last cycle, or of most of the last ones where they swing. One usually is after some dose, so a real film may be impure. Growth doesn't count as self-limited where a longer dose of the precursor, or of a co-reactant with Al or Zn, was found to raise the deposit steeply, to several layers. All four functionals put every checked deposition from a halide, a carbonyl or RuO4 too far uphill, by about half of its enthalpy's mean size, so a lack of growth, or etching, may be false even where they agree. This model missed our pass mark against published processes (70% of each outcome right, and temperatures within 50 K, better than guessing their median and 75% in order). So did an earlier version, whose cases guided its changes. It ran at its own doses, on flat faces, and is fitted to no case, but wasn't built blind to any. Growth counted, self-limited or not, at any temperature that the paper tried, unless one foreign solid stayed favoured. The figures are rev-vdW-DF2's. Its new cases are too few for a pass. Of 6 processes that grew the metal, it grew it in 3, but all of those are just old cases with one more dose. In 6 that grew an oxide or a nitride, it grew no metal, but nothing else either. For 7 precursors, its temperatures of decomposition were a mean 219 K from the published ones (42% of the absolute temperature; +162 K with its sign), or 120 K (23%; +40 K) if their carbon can become graphite, against 85 K for guessing their median. Many of the published ones are only upper bounds, and one is disputed. On the old cases, which are no test of the changes, it grew the metal in 19 of the 24 that did (RPBE in 4, and rev-vdW-DF2 in 2 if every adsorbate crowds every other), and wrongly in 3 of the 11 that didn't. It was off by 78 K (16%; +58 K) in 18 lowest reported temperatures of growth, against 47 K for guessing, and by 267 K (50%; +255 K) in 8 of decomposition, or 126 K (24%; +37 K) with graphite, against 86 K. Temperatures outside 50 to 650 °C count as those ends, and without graphite 9 of the 15 precursors didn't decompose below 650 °C. Most of the processes that grew the metal burn the ligands of Ru, Rh or Ir, and none confirms the model's growth from a chloride, or of a silicide or an aluminide. The model also missed our pass mark on published processes for Co, Cu, Ni, Pt, W and four nitrides, with no silicide or aluminide among them. They were listed beforehand, but the model was then changed after runs on closely related cycles, and a few weren't calculated. In rev-vdW-DF2 it grew the metal in 13 of 15 that did (7 if every adsorbate crowds every other, and 4 in RPBE), though two of those were only a Cu precursor's own decomposition. The count stayed at 13 until more of nitrogen's steps were added, which made it 14, but that came after these results had been seen, so the gain is no test. It grew the metal in just 2 of 12 more that had been set aside as poorer tests. It grew a conducting nitride in 2 of 10 that did, and only from 450 °C. Of 28 that gave an oxide, another nitride or nothing, it wrongly grew the conductor in 11 (4 with that crowding), and nothing in 14. With O₂ or O₃ as the only co-reactant, all 12 processes of Co, Cu, Ni and W really gave oxides, but it gave the metal in 7. It was off by a mean 122 K (23% of the absolute temperature; +89 K with its sign) in 11 lowest reported temperatures of growth, most of all on the nitrides, against 79 K for guessing their median. In 11 temperatures of decomposition, many only bounds and none on Cu or Ni, it was off by 264 K (51%; +264 K), or 135 K (26%; +84 K) with graphite, against 66 K. Those figures count as 650 °C the 2 that didn't grow below that, and the 7 that didn't decompose (1 with graphite)."], "members": [{"member": "RuAl(100)", "note": "None up to 923 K in RPBE. With shared crowding, 673 K. Any metal from the precursor by itself grows at this compound face's rates, though it would soon cover the face, so such growth may be false. The precursor's carbon has no sink in the model's main runs, so any that stays shuts the face, and limits the growth by assumption. A lack of deposition by the precursor alone, or a window's upper end, is therefore no sign that it's stable. In the other limit, if its carbon can also become graphite with no barrier, which may be too easy, the precursor alone first goes on depositing at 400 °C in rev-vdW-DF2. Only bare C atoms and chains become graphite, so any other fragments can jam the face, and delay that by over 100 K.", "rev-vdW-DF2": 648.0, "r²SCAN+rVV10": 698.0, "optB88-vdW": 648.0}, {"member": "RuAl(110)", "note": "Perhaps lower in rev-vdW-DF2, r²SCAN+rVV10, optB88-vdW and RPBE. The precursor's carbon has no sink in the model's main runs, so any that stays shuts the face, and limits the growth by assumption. A lack of deposition by the precursor alone, or a window's upper end, is therefore no sign that it's stable. In the other limit, if its carbon can also become graphite with no barrier, which may be too easy, the precursor alone first goes on depositing at 150 °C in rev-vdW-DF2. Only bare C atoms and chains become graphite, so any other fragments can jam the face, and delay that by over 100 K.", "rev-vdW-DF2": 323.0, "r²SCAN+rVV10": 323.0, "optB88-vdW": 323.0, "RPBE": 323.0}], "agreement": {"margin": 25.0, "all methods but RPBE": {"on_each_member's_sign": {"agree": 2, "disagree": 0}, "on_each_pair's_order": {"agree": 1, "disagree": 0}}, "all methods": {"on_each_member's_sign": {"agree": 2, "disagree": 0}, "on_each_pair's_order": {"agree": 1, "disagree": 0}}, "r²SCAN+rVV10 against rev-vdW-DF2": {"on_each_member's_sign": {"agree": 2, "disagree": 0}, "on_each_pair's_order": {"agree": 1, "disagree": 0}, "mean_difference": 25.0, "mean_absolute_difference_as_percent_of_the_mean_size": 5.1, "mean_absolute_difference_in_changes_between_members_as_percent_of_their_mean_size": 15.4}, "optB88-vdW against rev-vdW-DF2": {"on_each_member's_sign": {"agree": 2, "disagree": 0}, "on_each_pair's_order": {"agree": 1, "disagree": 0}, "mean_difference": 0.0, "mean_absolute_difference_as_percent_of_the_mean_size": 0.0, "mean_absolute_difference_in_changes_between_members_as_percent_of_their_mean_size": 0.0}}}, {"quantity": "the lowest temperature at which the precursor by itself goes on depositing if its carbon can also become graphite with no barrier, in K", "methods_and_checks": ["Our own mean-field simulations of thermal ALD on one face of the film, every 25 °C from 50 to 650 °C, with rate constants from plane-wave DFT: rev-vdW-DF2's structures and vibrations, and each functional's single points. Doses are 10 Pa of the precursor for 2 s and 100 Pa of each co-reactant for 10 s. optB88-vdW is close kin to rev-vdW-DF2, and RPBE has no dispersion, which can give a molecule a false barrier to landing. The model has only the film's own surface and buries free carbon only where a quantity says so, so it can miss the decomposition that ends a real window. It assumes that by-products never return, so that an uphill cycle can run, that a dose of Si or B limits itself, and that just one layer of a compound film can react in a cycle, and mixes freely. It also assumes that H and a co-reactant's own species don't crowd the precursor's, though in DFT's layers they do. Many windows rest on that, so a note gives rev-vdW-DF2's value with shared crowding where it differs. Each cycle has its own list of steps, whose choice can change a carbon-bearing precursor's growth hundreds of times, and decide whether there is any. A full layer can jam, since a step's products need their whole size in it, which can give a false lack of growth. Growth can be very sensitive to those sizes: making one residue 7% smaller cut one cycle's a hundredfold, and giving fragments that differ only in H their own sizes, in place of one, moved some onsets by over 200 K, in several functionals alike. Growth counts as the film's where it's near its composition, the precursor doesn't go on depositing with its residues, and no one foreign solid stays favoured, with over one atom a nm² of its foreign elements on the face, through all the doses (in unlimited growth, the precursor's) of the last cycle, or of most of the last ones where they swing. One usually is after some dose, so a real film may be impure. Growth doesn't count as self-limited where a longer dose of the precursor, or of a co-reactant with Al or Zn, was found to raise the deposit steeply, to several layers. All four functionals put every checked deposition from a halide, a carbonyl or RuO4 too far uphill, by about half of its enthalpy's mean size, so a lack of growth, or etching, may be false even where they agree. This model missed our pass mark against published processes (70% of each outcome right, and temperatures within 50 K, better than guessing their median and 75% in order). So did an earlier version, whose cases guided its changes. It ran at its own doses, on flat faces, and is fitted to no case, but wasn't built blind to any. Growth counted, self-limited or not, at any temperature that the paper tried, unless one foreign solid stayed favoured. The figures are rev-vdW-DF2's. Its new cases are too few for a pass. Of 6 processes that grew the metal, it grew it in 3, but all of those are just old cases with one more dose. In 6 that grew an oxide or a nitride, it grew no metal, but nothing else either. For 7 precursors, its temperatures of decomposition were a mean 219 K from the published ones (42% of the absolute temperature; +162 K with its sign), or 120 K (23%; +40 K) if their carbon can become graphite, against 85 K for guessing their median. Many of the published ones are only upper bounds, and one is disputed. On the old cases, which are no test of the changes, it grew the metal in 19 of the 24 that did (RPBE in 4, and rev-vdW-DF2 in 2 if every adsorbate crowds every other), and wrongly in 3 of the 11 that didn't. It was off by 78 K (16%; +58 K) in 18 lowest reported temperatures of growth, against 47 K for guessing, and by 267 K (50%; +255 K) in 8 of decomposition, or 126 K (24%; +37 K) with graphite, against 86 K. Temperatures outside 50 to 650 °C count as those ends, and without graphite 9 of the 15 precursors didn't decompose below 650 °C. Most of the processes that grew the metal burn the ligands of Ru, Rh or Ir, and none confirms the model's growth from a chloride, or of a silicide or an aluminide. The model also missed our pass mark on published processes for Co, Cu, Ni, Pt, W and four nitrides, with no silicide or aluminide among them. They were listed beforehand, but the model was then changed after runs on closely related cycles, and a few weren't calculated. In rev-vdW-DF2 it grew the metal in 13 of 15 that did (7 if every adsorbate crowds every other, and 4 in RPBE), though two of those were only a Cu precursor's own decomposition. The count stayed at 13 until more of nitrogen's steps were added, which made it 14, but that came after these results had been seen, so the gain is no test. It grew the metal in just 2 of 12 more that had been set aside as poorer tests. It grew a conducting nitride in 2 of 10 that did, and only from 450 °C. Of 28 that gave an oxide, another nitride or nothing, it wrongly grew the conductor in 11 (4 with that crowding), and nothing in 14. With O₂ or O₃ as the only co-reactant, all 12 processes of Co, Cu, Ni and W really gave oxides, but it gave the metal in 7. It was off by a mean 122 K (23% of the absolute temperature; +89 K with its sign) in 11 lowest reported temperatures of growth, most of all on the nitrides, against 79 K for guessing their median. In 11 temperatures of decomposition, many only bounds and none on Cu or Ni, it was off by 264 K (51%; +264 K), or 135 K (26%; +84 K) with graphite, against 66 K. Those figures count as 650 °C the 2 that didn't grow below that, and the 7 that didn't decompose (1 with graphite)."], "members": [{"member": "RuAl(100)", "note": "With shared crowding, 698 K. Any metal from the precursor by itself grows at this compound face's rates, though it would soon cover the face, so such growth may be false. The precursor's carbon has no sink in the model's main runs, so any that stays shuts the face, and limits the growth by assumption. A lack of deposition by the precursor alone, or a window's upper end, is therefore no sign that it's stable. In the other limit, if its carbon can also become graphite with no barrier, which may be too easy, the precursor alone first goes on depositing at 400 °C in rev-vdW-DF2. Only bare C atoms and chains become graphite, so any other fragments can jam the face, and delay that by over 100 K.", "rev-vdW-DF2": 673.0, "r²SCAN+rVV10": 698.0, "optB88-vdW": 698.0, "RPBE": 823.0}, {"member": "RuAl(110)", "note": "With shared crowding, 448 K. The precursor's carbon has no sink in the model's main runs, so any that stays shuts the face, and limits the growth by assumption. A lack of deposition by the precursor alone, or a window's upper end, is therefore no sign that it's stable. In the other limit, if its carbon can also become graphite with no barrier, which may be too easy, the precursor alone first goes on depositing at 150 °C in rev-vdW-DF2. Only bare C atoms and chains become graphite, so any other fragments can jam the face, and delay that by over 100 K.", "rev-vdW-DF2": 423.0, "r²SCAN+rVV10": 423.0, "optB88-vdW": 423.0, "RPBE": 423.0}], "agreement": {"margin": 25.0, "all methods but RPBE": {"on_each_member's_sign": {"agree": 2, "disagree": 0}, "on_each_pair's_order": {"agree": 1, "disagree": 0}}, "all methods": {"on_each_member's_sign": {"agree": 2, "disagree": 0}, "on_each_pair's_order": {"agree": 1, "disagree": 0}}, "r²SCAN+rVV10 against rev-vdW-DF2": {"on_each_member's_sign": {"agree": 2, "disagree": 0}, "on_each_pair's_order": {"agree": 1, "disagree": 0}, "mean_difference": 12.5, "mean_absolute_difference_as_percent_of_the_mean_size": 2.3, "mean_absolute_difference_in_changes_between_members_as_percent_of_their_mean_size": 10.0}, "optB88-vdW against rev-vdW-DF2": {"on_each_member's_sign": {"agree": 2, "disagree": 0}, "on_each_pair's_order": {"agree": 1, "disagree": 0}, "mean_difference": 12.5, "mean_absolute_difference_as_percent_of_the_mean_size": 2.3, "mean_absolute_difference_in_changes_between_members_as_percent_of_their_mean_size": 10.0}, "RPBE against rev-vdW-DF2": {"on_each_member's_sign": {"agree": 2, "disagree": 0}, "on_each_pair's_order": {"agree": 1, "disagree": 0}, "mean_difference": 75.0, "mean_absolute_difference_as_percent_of_the_mean_size": 13.7, "mean_absolute_difference_in_changes_between_members_as_percent_of_their_mean_size": 60.0}}}, {"quantity": "the width of the film's window of self-limited growth up to 400 °C, in K (25 for each temperature in it)", "methods_and_checks": ["Our own mean-field simulations of thermal ALD on one face of the film, every 25 °C from 50 to 650 °C, with rate constants from plane-wave DFT: rev-vdW-DF2's structures and vibrations, and each functional's single points. Doses are 10 Pa of the precursor for 2 s and 100 Pa of each co-reactant for 10 s. optB88-vdW is close kin to rev-vdW-DF2, and RPBE has no dispersion, which can give a molecule a false barrier to landing. The model has only the film's own surface and buries free carbon only where a quantity says so, so it can miss the decomposition that ends a real window. It assumes that by-products never return, so that an uphill cycle can run, that a dose of Si or B limits itself, and that just one layer of a compound film can react in a cycle, and mixes freely. It also assumes that H and a co-reactant's own species don't crowd the precursor's, though in DFT's layers they do. Many windows rest on that, so a note gives rev-vdW-DF2's value with shared crowding where it differs. Each cycle has its own list of steps, whose choice can change a carbon-bearing precursor's growth hundreds of times, and decide whether there is any. A full layer can jam, since a step's products need their whole size in it, which can give a false lack of growth. Growth can be very sensitive to those sizes: making one residue 7% smaller cut one cycle's a hundredfold, and giving fragments that differ only in H their own sizes, in place of one, moved some onsets by over 200 K, in several functionals alike. Growth counts as the film's where it's near its composition, the precursor doesn't go on depositing with its residues, and no one foreign solid stays favoured, with over one atom a nm² of its foreign elements on the face, through all the doses (in unlimited growth, the precursor's) of the last cycle, or of most of the last ones where they swing. One usually is after some dose, so a real film may be impure. Growth doesn't count as self-limited where a longer dose of the precursor, or of a co-reactant with Al or Zn, was found to raise the deposit steeply, to several layers. All four functionals put every checked deposition from a halide, a carbonyl or RuO4 too far uphill, by about half of its enthalpy's mean size, so a lack of growth, or etching, may be false even where they agree. This model missed our pass mark against published processes (70% of each outcome right, and temperatures within 50 K, better than guessing their median and 75% in order). So did an earlier version, whose cases guided its changes. It ran at its own doses, on flat faces, and is fitted to no case, but wasn't built blind to any. Growth counted, self-limited or not, at any temperature that the paper tried, unless one foreign solid stayed favoured. The figures are rev-vdW-DF2's. Its new cases are too few for a pass. Of 6 processes that grew the metal, it grew it in 3, but all of those are just old cases with one more dose. In 6 that grew an oxide or a nitride, it grew no metal, but nothing else either. For 7 precursors, its temperatures of decomposition were a mean 219 K from the published ones (42% of the absolute temperature; +162 K with its sign), or 120 K (23%; +40 K) if their carbon can become graphite, against 85 K for guessing their median. Many of the published ones are only upper bounds, and one is disputed. On the old cases, which are no test of the changes, it grew the metal in 19 of the 24 that did (RPBE in 4, and rev-vdW-DF2 in 2 if every adsorbate crowds every other), and wrongly in 3 of the 11 that didn't. It was off by 78 K (16%; +58 K) in 18 lowest reported temperatures of growth, against 47 K for guessing, and by 267 K (50%; +255 K) in 8 of decomposition, or 126 K (24%; +37 K) with graphite, against 86 K. Temperatures outside 50 to 650 °C count as those ends, and without graphite 9 of the 15 precursors didn't decompose below 650 °C. Most of the processes that grew the metal burn the ligands of Ru, Rh or Ir, and none confirms the model's growth from a chloride, or of a silicide or an aluminide. The model also missed our pass mark on published processes for Co, Cu, Ni, Pt, W and four nitrides, with no silicide or aluminide among them. They were listed beforehand, but the model was then changed after runs on closely related cycles, and a few weren't calculated. In rev-vdW-DF2 it grew the metal in 13 of 15 that did (7 if every adsorbate crowds every other, and 4 in RPBE), though two of those were only a Cu precursor's own decomposition. The count stayed at 13 until more of nitrogen's steps were added, which made it 14, but that came after these results had been seen, so the gain is no test. It grew the metal in just 2 of 12 more that had been set aside as poorer tests. It grew a conducting nitride in 2 of 10 that did, and only from 450 °C. Of 28 that gave an oxide, another nitride or nothing, it wrongly grew the conductor in 11 (4 with that crowding), and nothing in 14. With O₂ or O₃ as the only co-reactant, all 12 processes of Co, Cu, Ni and W really gave oxides, but it gave the metal in 7. It was off by a mean 122 K (23% of the absolute temperature; +89 K with its sign) in 11 lowest reported temperatures of growth, most of all on the nitrides, against 79 K for guessing their median. In 11 temperatures of decomposition, many only bounds and none on Cu or Ni, it was off by 264 K (51%; +264 K), or 135 K (26%; +84 K) with graphite, against 66 K. Those figures count as 650 °C the 2 that didn't grow below that, and the 7 that didn't decompose (1 with graphite)."], "members": [{"member": "RuAl(100)", "note": "Any metal from the precursor by itself grows at this compound face's rates, though it would soon cover the face, so such growth may be false. The precursor's carbon has no sink in the model's main runs, so any that stays shuts the face, and limits the growth by assumption. A lack of deposition by the precursor alone, or a window's upper end, is therefore no sign that it's stable. In the other limit, if its carbon can also become graphite with no barrier, which may be too easy, the precursor alone first goes on depositing at 400 °C in rev-vdW-DF2. Only bare C atoms and chains become graphite, so any other fragments can jam the face, and delay that by over 100 K. At 300 °C in rev-vdW-DF2; 350 °C in optB88-vdW the cycles don't settle, but swing, and their mean is given. Such swings need the model's uniform layer, and may not be real. In rev-vdW-DF2 at 300 °C a dose converts or removes nearly all of the main solid in the one layer within reach, so with a deeper reach it might go on.", "rev-vdW-DF2": 0.0, "r²SCAN+rVV10": 0.0, "optB88-vdW": 0.0, "RPBE": 0.0}, {"member": "RuAl(110)", "note": "The precursor's carbon has no sink in the model's main runs, so any that stays shuts the face, and limits the growth by assumption. A lack of deposition by the precursor alone, or a window's upper end, is therefore no sign that it's stable. In the other limit, if its carbon can also become graphite with no barrier, which may be too easy, the precursor alone first goes on depositing at 150 °C in rev-vdW-DF2. Only bare C atoms and chains become graphite, so any other fragments can jam the face, and delay that by over 100 K.", "rev-vdW-DF2": 0.0, "r²SCAN+rVV10": 0.0, "optB88-vdW": 0.0, "RPBE": 0.0}], "agreement": {"margin": 25.0, "all methods but RPBE": {"on_each_member's_sign": {"agree": 0, "disagree": 0, "too_close_to_tell": 2}, "on_each_pair's_order": {"agree": 0, "disagree": 0, "too_close_to_tell": 1}}, "all methods": {"on_each_member's_sign": {"agree": 0, "disagree": 0, "too_close_to_tell": 2}, "on_each_pair's_order": {"agree": 0, "disagree": 0, "too_close_to_tell": 1}}, "r²SCAN+rVV10 against rev-vdW-DF2": {"on_each_member's_sign": {"agree": 0, "disagree": 0, "too_close_to_tell": 2}, "on_each_pair's_order": {"agree": 0, "disagree": 0, "too_close_to_tell": 1}, "mean_difference": 0.0, "mean_absolute_difference_as_percent_of_the_mean_size": null, "mean_absolute_difference_in_changes_between_members_as_percent_of_their_mean_size": null}, "optB88-vdW against rev-vdW-DF2": {"on_each_member's_sign": {"agree": 0, "disagree": 0, "too_close_to_tell": 2}, "on_each_pair's_order": {"agree": 0, "disagree": 0, "too_close_to_tell": 1}, "mean_difference": 0.0, "mean_absolute_difference_as_percent_of_the_mean_size": null, "mean_absolute_difference_in_changes_between_members_as_percent_of_their_mean_size": null}, "RPBE against rev-vdW-DF2": {"on_each_member's_sign": {"agree": 0, "disagree": 0, "too_close_to_tell": 2}, "on_each_pair's_order": {"agree": 0, "disagree": 0, "too_close_to_tell": 1}, "mean_difference": 0.0, "mean_absolute_difference_as_percent_of_the_mean_size": null, "mean_absolute_difference_in_changes_between_members_as_percent_of_their_mean_size": null}}}]}